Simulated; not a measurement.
{"material": "C2/c Nb₂O₅(001) on C2/c Y₂SiO₅(20-1)", "family": "junctions of semiconductors and insulators", "design": {"substrate": "Y2SiO5", "film": "Nb2O5", "fit": 1}, "method": "One abrupt interface between two stoichiometric slabs in vacuum, at 0 K, with the film strained to the substrate. Indices are on the axes of each space group's standard setting. Each crystal was relaxed beforehand in r²SCAN+rVV10 in VASP. The learned potential PET-MAD ranked its faces and endings, and with D3 chose the arrangement, and but for magnetic metals and some other magnets set the film's thinning and inner displacements and each slab's far face, which DFT holds as they are. r²SCAN+rVV10 in our DFT code (PAW, 480 eV, dipole correction) relaxed up to 6 Å on each side of the interface, and the same atoms of each slab alone, for up to three pairs of endings. The values are those of the pair with the highest work of separation less the cost of its two cuts, which is the potential's less what the bare slabs gain in DFT. Band edges are those of the unstrained bulk crystals in HSE06, plus any spin–orbit shift from r²SCAN in VASP, lined up by the atoms' potentials in each slab's middle, and followed to the interface along any field there.", "check_against_measurements": {"summary": "The valence offsets were compared with published measurements on 103 pairs, whatever face was measured, and the conduction offsets on 40, many of them derived from measured gaps. They were 0.91 and 0.93 eV off (root mean square). Half of the valence offsets were within 0.38 eV, but 19 missed by over 1 eV, and the worst by 3.9 eV. Sorted afterwards, those with a face that is said to be made neutral by a partly filled plane, or with a warning of a field, did no better than predicting no change, and those with a gap of over 6 eV were about 1.2 eV off. The work and the dipole are unchecked. About a fifth of the library was added after this comparison: most of its magnets, ordered alloys and semimetals, every crystal of over 24 atoms, and those with Pr, Nd or a noble gas.", "properties": {"valence offset": {"bar": "missed, with a mean error in a change of 0.92 eV, against a bar of 0.35 and 1.76 for predicting no change", "least_change_taken_as_resolved": "0.95 eV"}, "conduction offset": {"bar": "missed, with a mean error in a change of 0.70 eV, against a bar of 0.35 and 1.42 for predicting no change", "least_change_taken_as_resolved": "0.95 eV"}}}, "known_limit": "Our DFT code often warns that a k-mesh, which is shifted off Γ, lacks the crystal's symmetry. For 107 bulk crystals with that warning, the HSE06 gaps were within 0.1 eV of VASP's. Its effect on the slabs is untested.", "warnings": ["Only those faces of Y₂SiO₅ that have small cells were tried, so it may have one of lower energy.", "Nothing tests how far the two crystals would react in time, or whether this interface could be grown. Other faces, endings or oxygen contents can give very different values."], "substrate": {"formula": "Y2SiO5", "space_group": "C2/c", "lattice_lengths_A": [14.412, 6.704, 10.377], "face": "(20-1)", "cells_in_the_ending": 1, "outer_planes_before_relaxing": "O, YO at 1.0 Å, YSiO₂ at 1.5 Å, O at 1.6 Å", "on_the_relaxed_bare_face": "each element's outermost atom lies at a depth of 0.0 Å for O, 0.9 Å for Y and 1.1 Å for Si", "hse06_gap_eV": 6.56, "r2scan_rvv10_gap_without_spin_orbit_coupling_eV": 5.42, "spin_orbit_coupling_included": true, "bare_ionisation_energy_eV": 7.45, "bare_electron_affinity_eV": 0.89}, "film": {"formula": "Nb2O5", "space_group": "C2/c", "lattice_lengths_A": [12.77, 4.868, 5.545], "face": "(001)", "cells_in_the_ending": 1, "outer_planes_before_relaxing": "O, O at 0.9 Å, Nb₂O at 1.5 Å, O at 2.2 Å", "on_the_relaxed_bare_face": "each element's outermost atom lies at a depth of 0.0 Å for O and 1.4 Å for Nb", "note": "The lattice lengths are the unstrained crystal's, and the bare levels the strained film's.", "hse06_gap_eV": 4.11, "r2scan_rvv10_gap_without_spin_orbit_coupling_eV": 3.09, "spin_orbit_coupling_included": true, "bare_ionisation_energy_eV": 8.95, "bare_electron_affinity_eV": 4.85}, "fit": "2 cells of Nb₂O₅(001) on 1 of Y₂SiO₅(20-1), with [110] along [010], in 59.9 Å² and 194 atoms; the film is strained by −1.5% and −2.1% in the plane and +2.0% along its normal", "values": {"valence_offset_eV": -0.44, "conduction_offset_eV": -2.89, "work_of_separation_J_per_m2": 1.58, "shortest_distance_across_A": 2.02, "interface_dipole_eV": 1.07, "alignment": "staggered (type II), with the lower conduction edge in Nb₂O₅ and the higher valence edge in Y₂SiO₅"}, "standard_errors": {}, "definitions": {"valence_offset_eV": "The film's valence edge less the substrate's.", "conduction_offset_eV": "The film's conduction edge less the substrate's.", "work_of_separation_J_per_m2": "The energy to part the interface into two relaxed slabs, with the film still strained.", "shortest_distance_across_A": "The shortest distance between an atom of the substrate and one of the film.", "interface_dipole_eV": "How far joining raises the film's levels against the substrate's, from where a common vacuum level puts them."}, "search": ["the learned potential PET-MAD, with D3's dispersion, relaxed 32 placings, and has a work of separation of 1.66 J/m² for this one", "Y₂SiO₅ ends, before relaxing and in one cell of its face, in O, YO at 1.0 Å, YSiO₂ at 1.5 Å, O at 1.6 Å", "Nb₂O₅ ends, before relaxing and in one cell of its face, in O, O at 0.9 Å, Nb₂O at 1.5 Å, O at 2.2 Å"], "other_endings": [], "bonding": "shortest distance across 2.02 Å (Nb–O, the film's atom first); contacts within 1.17 times their covalent radii and 0.7 Å of both atoms' shortest: Nb–O 3.3 per nm² at 2.02–2.06 Å, O–Y 6.7 per nm² at 2.27–2.79 Å", "structure": {"cell_A": [[6.704, 0.0, 0.0], [-3.352, 8.938, 0.0], [0.0, 0.0, 53.76]], "symbols": "O O Y O Si Y O O O O Y Si O Y O O O O Y O Si Y O O O O Y Si O Y O O O O Y O Si Y O O O O Y Si O Y O O O O Y O Si Y O O O O Y Si O Y O O O O Y O Si Y O O O O Y Si O Y O O O O Y O Si Y O O O O Y Si O Y O O O O Nb O Nb O O O O Nb O Nb O O O O Nb O Nb O O O O Nb O Nb O O O O Nb O Nb O O O O Nb O Nb O O O O Nb O Nb O O O O Nb O Nb O O O O Nb O Nb O O O O Nb O Nb O O O O Nb O Nb O O O O Nb O Nb O O O O Nb O Nb O O O O Nb O Nb O O", "substrate_atoms": 96, "positions_from_the_learned_potential_A": [[3.13, 0.92, 6.6], [0.35, 5.81, 7.15], [-1.75, 5.24, 7.53], [-1.77, 7.51, 7.55], [2.76, 1.95, 7.75], [0.36, 7.99, 7.72], [2.53, 8.72, 7.97], [3.58, 3.39, 7.63], [3.18, 6.13, 8.57], [3.43, 1.19, 9.08], [5.62, 1.94, 8.62], [3.66, 7.71, 8.54], [1.22, 2.35, 8.22], [1.45, 4.76, 8.7], [-0.76, 4.15, 9.08], [0.81, 6.86, 9.7], [-2.51, 8.21, 9.99], [-0.61, 1.83, 10.65], [1.71, 1.26, 10.79], [1.45, 3.86, 10.97], [0.59, 7.22, 11.25], [-0.81, 4.04, 11.32], [3.84, 4.97, 11.42], [-0.07, 8.68, 11.53], [3.36, 2.42, 11.88], [-0.44, 6.15, 11.91], [-2.5, 7.12, 12.0], [2.74, 3.92, 12.01], [1.94, 7.29, 12.21], [5.06, 0.92, 12.4], [0.65, 0.38, 12.61], [-0.98, 2.97, 13.27], [2.37, 4.36, 13.52], [4.0, 6.96, 14.18], [1.71, 6.41, 14.39], [5.29, 0.04, 14.58], [-0.61, 3.41, 14.78], [0.85, 0.22, 14.79], [2.91, 1.18, 14.88], [0.01, 4.91, 14.91], [-0.01, 7.56, 15.42], [0.44, 2.36, 15.45], [2.5, 3.32, 15.53], [3.96, 0.13, 15.55], [4.77, 3.5, 15.74], [-1.71, 6.06, 15.94], [2.7, 5.52, 16.14], [-2.37, 8.11, 16.81], [4.33, 0.57, 17.06], [2.7, 3.16, 17.72], [4.99, 2.62, 17.93], [-1.94, 5.18, 18.12], [-2.74, 8.55, 18.32], [2.5, 5.36, 18.33], [0.44, 6.33, 18.42], [-0.01, 1.12, 18.45], [0.01, 3.77, 18.96], [2.91, 7.5, 18.99], [0.85, 8.47, 19.07], [-0.61, 5.27, 19.09], [-1.41, 8.64, 19.28], [1.71, 2.27, 19.48], [4.0, 1.73, 19.68], [2.37, 4.32, 20.35], [-0.98, 5.71, 20.6], [0.65, 8.31, 21.26], [-1.64, 7.76, 21.47], [1.94, 1.39, 21.66], [2.78, 4.74, 21.86], [4.23, 1.57, 21.87], [-0.39, 2.53, 21.96], [3.33, 6.27, 21.94], [3.33, 8.93, 22.43], [3.91, 3.73, 22.4], [-0.76, 4.65, 22.6], [0.62, 1.46, 22.67], [1.51, 4.75, 22.91], [1.68, 7.42, 23.0], [-0.6, 6.82, 23.14], [4.22, 0.43, 23.79], [0.85, 1.84, 24.23], [-0.65, 4.58, 24.85], [1.53, 3.92, 25.13], [1.35, 6.55, 25.22], [3.83, 1.06, 25.23], [-0.84, 6.85, 25.3], [3.73, 7.61, 25.09], [3.32, 2.6, 25.07], [3.23, 5.15, 26.13], [2.7, 0.1, 25.89], [0.57, 0.7, 26.27], [2.76, 6.69, 26.02], [5.2, 1.24, 26.08], [4.89, 3.56, 26.42], [0.44, 2.89, 27.04], [2.64, 7.58, 27.38], [3.1, 5.15, 47.16], [1.21, 3.32, 46.22], [2.97, 4.19, 45.77], [4.54, 3.02, 46.02], [-0.37, 2.8, 45.38], [-0.11, 1.05, 44.82], [2.45, 0.79, 44.45], [-0.29, 3.73, 43.88], [2.35, 3.38, 43.46], [2.8, 1.61, 42.86], [4.68, 1.69, 42.87], [1.07, 4.83, 42.76], [0.83, 1.44, 42.13], [4.6, 4.45, 41.62], [0.72, 3.97, 41.24], [2.81, 2.49, 40.73], [4.29, 3.56, 40.07], [5.67, 2.25, 40.08], [0.87, 2.3, 40.05], [2.93, 5.0, 39.39], [-1.22, 4.71, 38.9], [1.14, 3.18, 38.5], [3.71, 2.89, 38.0], [4.09, 1.12, 37.35], [5.99, 1.16, 37.33], [2.34, 4.33, 37.32], [2.15, 0.93, 36.67], [-0.79, 3.92, 36.16], [2.04, 3.47, 35.77], [4.13, 1.98, 35.27], [-1.09, 3.06, 34.61], [0.29, 1.75, 34.61], [2.19, 1.8, 34.59], [4.25, 4.49, 33.93], [0.1, 4.18, 33.38], [2.49, 2.69, 33.06], [5.05, 2.4, 32.53], [0.4, 5.08, 31.85], [2.31, 5.16, 31.87], [3.67, 3.85, 31.87], [-1.55, 4.89, 31.2], [0.65, 3.47, 30.52], [3.25, 2.89, 30.41], [5.41, 1.52, 29.76], [0.04, 2.6, 29.07], [1.35, 1.11, 28.78], [3.25, 1.3, 29.14], [-1.26, 4.02, 28.63], [3.5, 2.39, 27.79], [1.42, 0.68, 47.16], [2.89, 7.79, 46.22], [-2.06, 8.66, 45.77], [-0.49, 7.49, 46.02], [1.3, 7.27, 45.38], [1.56, 5.52, 44.82], [4.12, 5.26, 44.45], [1.39, 8.2, 43.88], [-2.68, 7.85, 43.46], [-2.23, 6.08, 42.86], [-0.34, 6.16, 42.87], [6.1, 0.36, 42.76], [2.51, 5.91, 42.13], [-0.42, 8.92, 41.62], [2.39, 8.44, 41.24], [-2.22, 6.96, 40.73], [-0.74, 8.03, 40.07], [0.64, 6.72, 40.08], [2.54, 6.77, 40.05], [1.25, 0.53, 39.39], [3.81, 0.24, 38.9], [2.82, 7.65, 38.5], [-1.32, 7.36, 38.0], [-0.94, 5.59, 37.35], [0.96, 5.63, 37.33], [-2.69, 8.79, 37.32], [3.82, 5.4, 36.67], [0.89, 8.39, 36.16], [3.72, 7.93, 35.77], [-0.9, 6.45, 35.27], [0.59, 7.53, 34.61], [1.96, 6.22, 34.61], [3.86, 6.26, 34.59], [2.57, 0.03, 33.93], [1.78, 8.68, 33.4], [-2.55, 7.15, 33.04], [0.02, 6.84, 32.52], [5.42, 0.64, 31.88], [0.64, 0.71, 31.84], [-1.36, 8.31, 31.89], [3.47, 0.43, 31.25], [2.32, 7.96, 30.66], [-1.67, 7.49, 30.29], [0.43, 5.98, 29.76], [1.77, 7.15, 29.16], [3.22, 5.76, 29.15], [-1.63, 5.85, 29.14], [0.52, 8.53, 28.62], [-1.26, 6.4, 27.45]], "relaxed_positions_A": [[3.13, 0.92, 6.6], [0.35, 5.81, 7.15], [-1.75, 5.24, 7.53], [-1.77, 7.51, 7.55], [2.76, 1.95, 7.75], [0.36, 7.99, 7.72], [2.53, 8.72, 7.97], [3.58, 3.39, 7.63], [3.18, 6.13, 8.57], [3.43, 1.19, 9.08], [5.62, 1.94, 8.62], [3.66, 7.71, 8.54], [1.22, 2.35, 8.22], [1.45, 4.76, 8.7], [-0.76, 4.15, 9.08], [0.81, 6.86, 9.7], [-2.51, 8.21, 9.99], [-0.61, 1.83, 10.65], [1.71, 1.26, 10.79], [1.45, 3.86, 10.97], [0.59, 7.22, 11.25], [-0.81, 4.04, 11.32], [3.84, 4.97, 11.42], [-0.07, 8.68, 11.53], [3.36, 2.42, 11.88], [-0.44, 6.15, 11.91], [-2.5, 7.12, 12.0], [2.74, 3.92, 12.01], [1.94, 7.29, 12.21], [5.06, 0.92, 12.4], [0.65, 0.38, 12.61], [-0.98, 2.97, 13.27], [2.37, 4.36, 13.52], [4.0, 6.96, 14.18], [1.71, 6.41, 14.39], [5.29, 0.04, 14.58], [-0.61, 3.41, 14.78], [0.85, 0.22, 14.79], [2.91, 1.18, 14.88], [0.01, 4.91, 14.91], [-0.01, 7.56, 15.42], [0.44, 2.36, 15.45], [2.5, 3.32, 15.53], [3.96, 0.13, 15.55], [4.77, 3.5, 15.74], [-1.71, 6.06, 15.94], [2.7, 5.52, 16.14], [-2.37, 8.11, 16.81], [4.33, 0.57, 17.06], [2.7, 3.16, 17.72], [4.99, 2.62, 17.93], [-1.94, 5.18, 18.12], [-2.74, 8.55, 18.32], [2.5, 5.36, 18.33], [0.44, 6.33, 18.42], [-0.01, 1.12, 18.45], [0.01, 3.77, 18.96], [2.91, 7.5, 18.99], [0.85, 8.47, 19.07], [-0.61, 5.27, 19.09], [-1.41, 8.64, 19.28], [1.71, 2.27, 19.48], [4.0, 1.73, 19.68], [2.37, 4.32, 20.35], [-0.98, 5.71, 20.6], [0.65, 8.31, 21.26], [-1.64, 7.76, 21.47], [1.94, 1.39, 21.66], [2.78, 4.74, 21.85], [4.23, 1.56, 21.85], [-0.4, 2.53, 21.98], [3.35, 6.26, 21.96], [3.33, 8.92, 22.45], [3.91, 3.73, 22.42], [-0.78, 4.65, 22.58], [0.62, 1.47, 22.66], [1.5, 4.75, 22.91], [1.68, 7.41, 22.98], [-0.6, 6.82, 23.15], [4.21, 0.42, 23.79], [0.85, 1.85, 24.23], [-0.64, 4.58, 24.87], [1.54, 3.94, 25.1], [1.36, 6.53, 25.23], [3.83, 1.05, 25.22], [-0.84, 6.85, 25.29], [3.73, 7.61, 25.11], [3.32, 2.6, 25.09], [3.26, 5.14, 26.14], [2.7, 0.09, 25.9], [0.58, 0.71, 26.23], [2.76, 6.68, 26.03], [5.2, 1.24, 26.08], [4.9, 3.53, 26.41], [0.45, 2.87, 27.07], [2.63, 7.57, 27.39], [3.09, 5.17, 47.17], [1.21, 3.34, 46.23], [2.96, 4.21, 45.78], [4.53, 3.03, 46.03], [-0.38, 2.82, 45.39], [-0.12, 1.07, 44.83], [2.44, 0.8, 44.46], [-0.3, 3.75, 43.88], [2.35, 3.4, 43.47], [2.79, 1.63, 42.87], [4.68, 1.7, 42.87], [1.06, 4.84, 42.77], [0.83, 1.46, 42.14], [4.6, 4.46, 41.62], [0.71, 3.99, 41.25], [2.8, 2.5, 40.74], [4.28, 3.58, 40.08], [5.66, 2.27, 40.08], [0.86, 2.32, 40.06], [2.92, 5.01, 39.4], [-1.22, 4.73, 38.9], [1.14, 3.19, 38.51], [3.7, 2.91, 38.01], [4.08, 1.14, 37.35], [5.98, 1.18, 37.33], [2.33, 4.34, 37.33], [2.14, 0.95, 36.68], [-0.79, 3.94, 36.16], [2.03, 3.48, 35.78], [4.13, 2.0, 35.27], [-1.1, 3.07, 34.62], [0.28, 1.76, 34.62], [2.18, 1.81, 34.6], [4.24, 4.51, 33.94], [0.1, 4.2, 33.39], [2.48, 2.72, 33.09], [5.03, 2.41, 32.55], [0.41, 5.09, 31.86], [2.31, 5.19, 31.9], [3.67, 3.87, 31.88], [-1.54, 4.9, 31.21], [0.65, 3.51, 30.54], [3.24, 2.91, 30.43], [5.41, 1.55, 29.79], [0.06, 2.62, 29.09], [1.36, 1.13, 28.87], [3.27, 1.31, 29.16], [-1.25, 4.04, 28.63], [3.5, 2.4, 27.8], [1.42, 0.7, 47.17], [2.88, 7.8, 46.23], [-2.06, 8.67, 45.78], [-0.49, 7.5, 46.03], [1.3, 7.29, 45.39], [1.56, 5.54, 44.83], [4.12, 5.27, 44.46], [1.38, 8.22, 43.88], [-2.68, 7.87, 43.47], [-2.24, 6.1, 42.87], [-0.35, 6.17, 42.87], [6.09, 0.37, 42.77], [2.5, 5.93, 42.14], [-0.43, 8.93, 41.62], [2.39, 8.45, 41.25], [-2.23, 6.97, 40.74], [-0.74, 8.04, 40.08], [0.63, 6.74, 40.08], [2.54, 6.78, 40.06], [1.24, 0.55, 39.4], [3.8, 0.26, 38.9], [2.81, 7.66, 38.51], [-1.33, 7.38, 38.01], [-0.95, 5.6, 37.35], [0.96, 5.65, 37.33], [-2.69, 8.81, 37.33], [3.82, 5.42, 36.68], [0.88, 8.4, 36.16], [3.71, 7.95, 35.78], [-0.9, 6.47, 35.27], [0.58, 7.54, 34.62], [1.96, 6.23, 34.62], [3.86, 6.28, 34.6], [2.57, 0.04, 33.94], [1.78, 8.69, 33.42], [-2.55, 7.18, 33.06], [0.01, 6.86, 32.54], [5.44, 0.66, 31.89], [0.65, 0.74, 31.88], [-1.36, 8.33, 31.9], [3.47, 0.44, 31.27], [2.34, 7.99, 30.67], [-1.67, 7.5, 30.32], [0.43, 6.0, 29.78], [1.78, 7.16, 29.18], [3.22, 5.77, 29.18], [-1.63, 5.86, 29.14], [0.54, 8.55, 28.64], [-1.26, 6.47, 27.48]], "largest_force_eV_per_A": 0.067}, "run_times": ["structure search with the learned potential PET-MAD and D3 (194 atoms): 651 s on 16 vCPUs (AMD EPYC).", "r²SCAN+rVV10 potentials and edges of a bulk crystal in our DFT code, 2 runs (14 to 32 atoms): 8 to 22 s each on 16 vCPUs (Intel Xeon).", "HSE06 band edges of a bulk crystal in our DFT code (32 atoms): 7 s on 60 vCPUs (AMD EPYC).", "HSE06 band edges of a bulk crystal in our DFT code (14 atoms): 19 s on 16 vCPUs (Intel Xeon).", "r²SCAN+rVV10 relaxation of a slab in our DFT code, 3 runs (96 to 194 atoms): 98 to 703 s each on 16 vCPUs (Intel Xeon).", "r²SCAN+rVV10 single point of a slab in our DFT code, 3 runs (96 to 194 atoms): 97 to 464 s each on 16 vCPUs (Intel Xeon)."]}